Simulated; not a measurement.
{"formula": "LuRuO4", "space_group": "P2_1/c", "property": "phonon spectrum", "method": {"name": "harmonic phonons by finite displacements in r²SCAN", "program": "Our DFT code for the forces and phonopy 4.13 for the interpolation, with our own scripts for the force constants and sums", "known_error": "In our tests of r²SCAN, 11 of 136 crystals with a measured structure had an imaginary mode, and in 7 crystals whose lowest mode was at 20i to 73i cm⁻¹, VASP's lay within 9 cm⁻¹ of it."}, "notes": ["The LO–TO splitting is from Born charges and ε∞ found by perturbation theory in our DFT code with PBEsol+U, on the crystal as relaxed in PBEsol+U, with a U of 3.5 eV on Ru, so the longitudinal modes and the highest frequency are less sure than the rest.", "The optical frequencies at Γ are without the shift of the longitudinal modes.", "The zone's boundary is listed only where a wave doubles the cell.", "A negative frequency is an imaginary one.", "Wavevectors q are in the reciprocal axes of the conventional cell.", "The remaining notes are on the crystal's structure and ground state.", "r²SCAN can choose the wrong magnetic order, or give one to a crystal that really has none."], "caution": "Some of these results are doubtful; see the notes after them.", "structure": {"cell": {"a": 7.408, "b": 5.214, "c": 7.298, "beta": 98.72}, "sites": [["Lu", "4e", 0.1527, 0.2176, 0.3892], ["Ru", "4e", 0.337, 0.729, 0.1959], ["O", "4e", 0.1078, 0.5205, 0.176], ["O", "4e", 0.1874, 0.0128, 0.1174], ["O", "4e", 0.3296, 0.6255, 0.9416], ["O", "4e", 0.4341, 0.1025, 0.8055]], "relaxed_in": "r²SCAN", "starting_structure": "a guess, made by putting other elements into another crystal's structure, and relaxing or resizing it with learned potentials"}, "values": {"has_imaginary_modes": true, "most_imaginary_frequency_cm-1": -10, "most_imaginary_at": "q = (1/4, 0, 0)", "highest_frequency_cm-1": 772, "optical_frequencies_at_gamma_cm-1": [61, 77, 84, 99, 101, 107, 117, 121, 132, 135, 138, 143, 168, 171, 174, 179, 180, 201, 217, 233, 236, 248, 251, 267, 273, 277, 289, 293, 307, 307, 312, 327, 332, 334, 351, 362, 363, 369, 378, 385, 406, 413, 419, 431, 434, 439, 451, 454, 473, 480, 500, 501, 507, 508, 553, 567, 572, 591, 595, 603, 613, 632, 643, 659, 677, 704, 728, 759, 766], "highest_longitudinal_frequency_at_gamma_cm-1": 772, "frequencies_at_zone_boundary_cm-1": {"q = (1/2, 0, 0)": [1, 56, 64, 65, 94, 96, 104, 105, 114, 117, 124, 131, 131, 134, 139, 148, 173, 174, 184, 185, 213, 222, 240, 246, 248, 252, 269, 270, 275, 293, 294, 297, 303, 313, 323, 327, 344, 351, 354, 372, 376, 382, 383, 395, 415, 416, 439, 441, 445, 466, 471, 474, 488, 492, 496, 521, 555, 559, 565, 574, 593, 603, 618, 618, 643, 644, 666, 696, 719, 730, 756, 768], "q = (1/2, 0, 1/2)": [53, 53, 82, 82, 92, 92, 101, 101, 111, 111, 129, 129, 134, 134, 167, 167, 185, 185, 196, 196, 213, 213, 220, 220, 257, 257, 270, 270, 290, 290, 297, 297, 316, 316, 328, 328, 336, 336, 366, 366, 376, 376, 408, 408, 412, 412, 428, 428, 451, 451, 481, 481, 496, 496, 508, 508, 545, 545, 567, 567, 620, 620, 623, 623, 651, 651, 686, 686, 731, 731, 755, 755], "q = (0, 0, 1/2)": [54, 54, 72, 72, 81, 81, 98, 98, 111, 111, 126, 126, 143, 143, 160, 160, 184, 184, 200, 200, 209, 209, 223, 223, 252, 252, 266, 266, 291, 291, 294, 294, 318, 318, 328, 328, 344, 344, 362, 362, 381, 381, 405, 405, 419, 419, 431, 431, 447, 447, 474, 474, 481, 481, 512, 512, 540, 540, 569, 569, 607, 607, 627, 627, 660, 660, 679, 679, 734, 734, 756, 756], "q = (0, 1/2, 0)": [66, 66, 80, 80, 91, 91, 107, 107, 113, 113, 118, 118, 132, 132, 163, 163, 177, 177, 192, 192, 221, 221, 233, 233, 246, 246, 263, 263, 275, 275, 298, 298, 313, 313, 330, 330, 354, 354, 368, 368, 383, 383, 395, 395, 429, 429, 433, 433, 455, 455, 479, 479, 498, 498, 525, 525, 532, 532, 551, 551, 578, 578, 632, 632, 637, 637, 688, 688, 712, 712, 764, 764], "q = (1/2, 1/2, 1/2)": [72, 72, 78, 78, 91, 91, 110, 110, 123, 123, 125, 125, 159, 159, 166, 166, 197, 197, 198, 198, 217, 217, 226, 226, 254, 254, 269, 269, 282, 282, 291, 291, 316, 316, 334, 334, 349, 349, 354, 354, 388, 388, 402, 402, 426, 426, 429, 429, 451, 451, 472, 472, 491, 491, 502, 502, 555, 555, 557, 557, 600, 600, 616, 616, 660, 660, 678, 678, 743, 743, 744, 744], "q = (0, 1/2, 1/2)": [73, 73, 75, 75, 92, 92, 107, 107, 115, 115, 117, 117, 157, 157, 160, 160, 201, 201, 206, 206, 219, 219, 220, 220, 241, 241, 265, 265, 285, 285, 300, 300, 312, 312, 332, 332, 351, 351, 355, 355, 388, 388, 414, 414, 417, 417, 436, 436, 458, 458, 471, 471, 506, 506, 515, 515, 539, 539, 547, 547, 605, 605, 618, 618, 665, 665, 668, 668, 740, 740, 746, 746], "q = (1/2, 1/2, 0)": [74, 74, 80, 80, 95, 95, 108, 108, 114, 114, 121, 121, 135, 135, 169, 169, 175, 175, 194, 194, 217, 217, 243, 243, 251, 251, 259, 259, 281, 281, 294, 294, 310, 310, 321, 321, 360, 360, 371, 371, 376, 376, 397, 397, 426, 426, 434, 434, 448, 448, 470, 470, 486, 486, 510, 510, 546, 546, 574, 574, 579, 579, 612, 612, 640, 640, 698, 698, 708, 708, 766, 766]}, "dispersion_cm-1": {"(ζ, 0, 0)": {"ζ = 0": [0, 0, 0, 61, 77, 84, 99, 107, 111, 117, 121, 132, 135, 143, 163, 168, 171, 174, 179, 180, 201, 220, 233, 237, 248, 251, 267, 273, 277, 289, 293, 307, 307, 314, 328, 332, 334, 351, 362, 364, 369, 378, 385, 406, 414, 419, 431, 434, 451, 454, 473, 480, 490, 500, 501, 508, 553, 567, 572, 591, 591, 603, 610, 613, 632, 643, 659, 700, 712, 728, 759, 766], "ζ = 1/4": [-10, 32, 59, 64, 81, 84, 102, 105, 116, 119, 120, 122, 135, 142, 150, 160, 174, 174, 182, 191, 200, 221, 239, 244, 245, 250, 268, 271, 278, 289, 294, 303, 309, 309, 323, 331, 340, 352, 355, 369, 371, 383, 384, 399, 415, 416, 435, 438, 448, 459, 472, 478, 488, 490, 503, 518, 554, 558, 571, 582, 593, 603, 609, 627, 634, 643, 663, 696, 720, 729, 757, 767], "ζ = 1/2": [1, 56, 64, 65, 94, 96, 104, 105, 114, 117, 124, 131, 131, 134, 139, 148, 173, 174, 184, 185, 213, 222, 240, 246, 248, 252, 269, 270, 275, 293, 294, 297, 303, 313, 323, 327, 344, 351, 354, 372, 376, 382, 383, 395, 415, 416, 439, 441, 445, 466, 471, 474, 488, 492, 496, 521, 555, 559, 565, 574, 593, 603, 618, 618, 643, 644, 666, 696, 719, 730, 756, 768]}, "(0, ζ, 0)": {"ζ = 0": [0, 0, 0, 61, 78, 84, 99, 101, 107, 117, 121, 135, 138, 142, 143, 168, 174, 175, 179, 183, 201, 217, 236, 236, 248, 251, 268, 273, 277, 293, 305, 307, 311, 312, 327, 332, 334, 351, 362, 363, 378, 385, 396, 406, 413, 431, 434, 436, 439, 454, 473, 480, 488, 501, 507, 508, 534, 553, 567, 573, 591, 595, 613, 632, 635, 659, 677, 680, 704, 728, 759, 772], "ζ = 1/4*": [33, 54, 73, 73, 85, 97, 99, 103, 111, 115, 125, 125, 128, 143, 145, 159, 167, 178, 192, 193, 207, 222, 228, 231, 248, 255, 267, 267, 275, 293, 296, 301, 307, 324, 325, 335, 345, 348, 365, 365, 377, 384, 391, 410, 421, 429, 432, 436, 442, 468, 473, 473, 495, 495, 512, 519, 532, 546, 558, 562, 580, 589, 622, 632, 637, 645, 683, 687, 708, 721, 762, 768], "ζ = 1/2": [66, 66, 80, 80, 91, 91, 107, 107, 113, 113, 118, 118, 132, 132, 163, 163, 177, 177, 192, 192, 221, 221, 233, 233, 246, 246, 263, 263, 275, 275, 298, 298, 313, 313, 330, 330, 354, 354, 368, 368, 383, 383, 395, 395, 429, 429, 433, 433, 455, 455, 479, 479, 498, 498, 525, 525, 532, 532, 551, 551, 578, 578, 632, 632, 637, 637, 688, 688, 712, 712, 764, 764]}, "(0, 0, ζ)": {"ζ = 0": [0, 0, 0, 61, 77, 84, 99, 102, 107, 117, 121, 132, 135, 139, 143, 168, 171, 174, 179, 180, 201, 218, 233, 236, 248, 251, 267, 277, 289, 293, 307, 307, 307, 315, 332, 333, 334, 351, 362, 369, 378, 385, 399, 406, 419, 421, 431, 434, 446, 451, 454, 473, 480, 500, 501, 507, 539, 553, 567, 572, 591, 603, 613, 632, 643, 659, 676, 697, 719, 728, 759, 766], "ζ = 1/4*": [32, 40, 61, 67, 77, 87, 96, 99, 108, 112, 117, 134, 137, 152, 157, 158, 166, 180, 184, 193, 196, 224, 229, 237, 242, 255, 265, 268, 289, 293, 307, 307, 315, 316, 322, 327, 336, 351, 362, 368, 380, 388, 394, 409, 416, 427, 428, 432, 442, 451, 467, 473, 478, 490, 509, 510, 537, 553, 561, 574, 600, 604, 614, 636, 647, 665, 671, 693, 717, 741, 753, 765], "ζ = 1/2": [54, 54, 72, 72, 81, 81, 98, 98, 111, 111, 126, 126, 143, 143, 160, 160, 184, 184, 200, 200, 209, 209, 223, 223, 252, 252, 266, 266, 291, 291, 294, 294, 318, 318, 328, 328, 344, 344, 362, 362, 381, 381, 405, 405, 419, 419, 431, 431, 447, 447, 474, 474, 481, 481, 512, 512, 540, 540, 569, 569, 607, 607, 627, 627, 660, 660, 679, 679, 734, 734, 756, 756]}}, "density_of_states": {"bin_width_cm-1": 40, "percent_of_modes": [0, 5, 9, 6, 7, 6, 6, 7, 7, 6, 7, 5, 5, 4, 3, 4, 3, 3, 3, 1], "percent_imaginary": "<0.1"}, "mean_frequency_cm-1": null, "zero_point_energy_meV_per_atom": null, "vibrational_entropy_J_per_K_mol_atoms": null, "isochoric_heat_capacity_J_per_K_mol_atoms": null}, "ground_state": {"method": "r²SCAN", "program": "our DFT code", "energy_above_hull_meV_per_atom": 0, "magnetic_order": "antiferromagnetic"}, "notes_on_the_results": {"notes": ["The force constants are from frozen waves at 8 distinct wavevectors, on a superlattice that is at least 10 Å across. One more wave was calculated, where the interpolation was imaginary.", "There are imaginary modes at 1 of the 9 wavevectors that were calculated. The lowest calculated mode is 10i cm⁻¹ at q = (1/4, 0, 0). It has 54% of its kinetic energy on Lu, 28% on Ru and 18% on O, and moves the atoms mostly along b. So the crystal would probably distort at 0 K, unless zero-point motion prevents it. Heat can make such a structure stable, which harmonic phonons can't show.", "The sums over the modes don't count as values, since they need every mode to be real. With every imaginary mode taken as a real one of the same size, the sums over the zone give a mean frequency of 357 cm⁻¹, a zero-point energy of 66.4 meV per atom, and at 298 K an entropy of 19.7 and a heat capacity of 19.1 J/(K·mol of atoms).", "The forces are those of its calculated antiferromagnetic order at 0 K.", "The dispersion's lines are in the reciprocal axes of the conventional cell, and run from Γ up to the wave that doubles the primitive cell. A point with * is interpolated, which is least sure for the lowest branches, and can make a real mode imaginary. At ζ = 0 the longitudinal modes have their shift for that direction. A mode with * that lies below the lowest calculated one may be the interpolation's own error. Here the interpolation may well make the lowest modes too soft.", "The remaining notes are on the crystal's structure and ground state.", "Without a U, the gap in r²SCAN of a compound with moments on an open d shell can be several times too narrow.", "The ground state leaves out spin–orbit coupling, which is strong on Ru, and can change or remove the moments, and with them the order and any gap."]}, "run_times": {"this_property": ["Our DFT code, r²SCAN single point, 182 runs (spin-polarised): from 76 s (48 atoms, 96 k-points) to 15 min (96 atoms, 48 k-points) on 16 vCPUs, summing to 17 h.", "Our DFT code, PBEsol+U single point, 3 runs (48 atoms, spin-polarised): from 17 s (18 k-points) to 48 s (96 k-points) on 16 vCPUs (AMD EPYC), summing to 97 s.", "Our DFT code, PBEsol+U relaxation (48 atoms, 36 k-points, spin-polarised, 6 steps): 32 s on 16 vCPUs (AMD EPYC).", "Our DFT code, PBEsol+U single point with band energies, 2 runs (48 atoms, 80 k-points, spin-polarised): 56 s (bands at 15 k-points) and 1.8 min (bands at 101 k-points) on 16 vCPUs (AMD EPYC).", "Our DFT code, PBEsol+U DFPT permittivity and Born charges with their ground state (48 atoms, 48 k-points, further k-points of its own for the field's response, spin-polarised): 8.7 min on 16 vCPUs (AMD EPYC).", "phonopy, phonon spectrum and thermal properties from given force constants (24 atoms): 10 s on 4 vCPUs (AMD EPYC).", "phonopy, phonon density of states from given force constants (24 atoms): 4 s on 4 vCPUs (AMD EPYC).", "phonopy, phonon dispersion from given force constants (24 atoms): 2 s on 4 vCPUs (AMD EPYC).", "Together these used 282 vCPU-hours."]}}